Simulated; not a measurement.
{"property": "wetting of a surface by a metal: the energies of its first pseudomorphic layers", "metal": "Au", "substrate": "Hf(0001)", "series": ["Whole layers on Hf(0001), by the metal", "Whole layers of Au, by the substrate"], "slab": "The slab was cut from the bulk crystal, and its lowest 2 atoms are held. Its cell has 8 atoms.", "method": "Plane-wave PAW DFT, with a dipole correction, a 15×15 k-mesh and 0.15 eV of Gaussian smearing, from which the energies are extrapolated to none. r²SCAN+rVV10 (cutoff 450 eV) chose the structures. PBEsol (420 eV), rev-vdW-DF2 (420 eV) and RPBE (420 eV) relaxed those again wherever they give a value, with no wider search. Each of these has its own lattice constant, with r²SCAN+rVV10's c/a. In the DFT code each final energy had a search for lower electronic states with collinear spins, which doesn't try every magnetic order. There is no spin–orbit, zero-point or thermal term, and no vibrations were calculated. The free atom is in each method's lowest state, which needn't be the real atom's.", "search": "Each layer has one atom in the face's smallest cell. It was relaxed from each deep hollow of the best stack so far. Each method then relaxed the best again from a shifted start with no symmetry, while the other places may be saddles. The buried layer began as the first, with its atom and the substrate's top one swapped. The face's smallest cell allows nothing with a longer period, such as a slightly denser or looser layer, a dislocation, a ripple, or an alloy or antiferromagnetic order within a layer, any of which could lie lower. The clean face is unreconstructed too, which favours wetting where the real one reconstructs.", "definitions": "A layer's energy is the best stack's with it less the best without it, for each atom, over the unstrained bulk metal. If the first is negative, a whole layer is lower than large islands on this bare surface, so the metal wets it in equilibrium. If it's positive, this pseudomorphic layer alone doesn't wet.", "known_errors": "This method missed our own mark against measurements. In r²SCAN+rVV10 the first layer's sign gave the observed growth in 29 of 35 pairs, and wrongly said 'wets' in 1 and 'does not wet' in 5, while guessing that metals alone are wetted gets 29. Most of the latter misses are cobalt's. Real growth needn't be in equilibrium, and no nitride or carbide was among those pairs. On twelve of their own faces, metals' layers, which should be zero, were within 0.04 eV of it (about 1% of their cohesive energies). The smallest cell can hold a layer that isn't stable. Growing a stack layer by layer can miss a lower one. ", "doubts": ["Some of these results are doubtful; see the notes after them."], "layers'_energies_over_the_bulk_metal_eV": {"layer 1": {"r²SCAN+rVV10": -0.98, "PBEsol": -0.91, "rev-vdW-DF2": -0.97, "RPBE": -1.1}, "layer 2": {"r²SCAN+rVV10": 0.1, "PBEsol": 0.1, "rev-vdW-DF2": 0.06, "RPBE": 0.05}, "layer 3": {"r²SCAN+rVV10": 0.24, "PBEsol": 0.22, "rev-vdW-DF2": 0.2, "RPBE": 0.19}}, "agreement_on_the_sign": {"layer 1": "all 4 methods agree", "layer 2": "all 4 methods agree", "layer 3": "all 4 methods agree"}, "first_layer's_change_of_the_surface_energy_J_per_m2": {"r²SCAN+rVV10": -1.79, "PBEsol": -1.68, "rev-vdW-DF2": -1.77, "RPBE": -1.94}, "first_layer's_binding_against_free_atoms_eV": {"r²SCAN+rVV10": 4.8, "PBEsol": 4.64, "rev-vdW-DF2": 4.34, "RPBE": 3.55}, "first_layer_buried_under_the_substrate's_top_layer_over_lying_on_it_eV": {"r²SCAN+rVV10": 0.63, "PBEsol": 0.57, "rev-vdW-DF2": 0.61, "RPBE": 0.74}, "free_atom's_unpaired_electrons": {"r²SCAN+rVV10": 1.0, "PBEsol": 1.0, "rev-vdW-DF2": 1.0, "RPBE": 1.0}, "bulk_metal_cohesive_energy_eV": {"r²SCAN+rVV10": 3.82, "PBEsol": 3.73, "rev-vdW-DF2": 3.37, "RPBE": 2.46}, "in_r²SCAN+rVV10": {"surface_cell_ang": [[3.186, 0.0], [1.593, 2.759]], "bulk_metal": "fcc, with a = 4.101 Å", "principal_strains_of_the_layers_percent": {"against its own fcc (111)": [9.9, 9.9]}, "clean_slab": {"work_function_eV": 4.35}, "with 1 layer": {"neighbours_beneath_from_the_first_layer_up": ["3 Hf at 2.80 Å"], "top_layer's_other_places_over_this_one_eV": {"3 Hf at 2.81 Å, and straight above Hf at a depth of 4.56 Å": 0.03}, "Hirshfeld_moments_from_the_first_layer_up_muB": [0.0], "top_layer's_d_band_centre_within_-10_to_8_eV_of_the_Fermi_level_eV": -4.65, "work_function_eV": 3.6, "atoms_ang": ["Hf 0.000 0.000 2.000", "Hf 3.186 1.840 4.513", "Hf 0.000 0.000 7.076", "Hf 3.186 1.840 9.570", "Hf 0.000 0.000 12.095", "Hf 3.186 1.840 14.590", "Hf 0.000 0.000 17.152", "Hf 3.186 1.840 19.583", "Au 6.372 3.679 21.698"]}, "with 2 layers": {"neighbours_beneath_from_the_first_layer_up": ["3 Hf at 2.82 Å", "3 Au at 2.86 Å, and straight above Hf at a depth of 6.76 Å"], "top_layer's_other_places_over_this_one_eV": {"3 Au at 2.86 Å, and straight above Hf at a depth of 4.31 Å": 0.0}, "Hirshfeld_moments_from_the_first_layer_up_muB": [0.0, 0.0], "top_layer's_d_band_centre_within_-10_to_8_eV_of_the_Fermi_level_eV": -3.3, "work_function_eV": 5.05, "atoms_ang": ["Hf 0.000 0.000 2.000", "Hf 3.186 1.840 4.513", "Hf 0.000 0.000 7.078", "Hf 3.186 1.840 9.569", "Hf 0.000 0.000 12.098", "Hf 3.186 1.840 14.584", "Hf 0.000 0.000 17.162", "Hf 3.186 1.840 19.594", "Au 6.372 3.679 21.727", "Au 9.558 5.518 23.920"]}, "with 3 layers": {"neighbours_beneath_from_the_first_layer_up": ["3 Hf at 2.83 Å", "3 Au at 2.86 Å, and straight above Hf at a depth of 6.78 Å", "3 Au at 2.79 Å, and straight above Hf at a depth of 6.43 Å"], "top_layer's_other_places_over_this_one_eV": {"3 Au at 2.81 Å, and straight above Au at a depth of 4.32 Å": 0.04}, "Hirshfeld_moments_from_the_first_layer_up_muB": [0.0, 0.0, 0.0], "top_layer's_d_band_centre_within_-10_to_8_eV_of_the_Fermi_level_eV": -3.25, "work_function_eV": 5.22, "atoms_ang": ["Hf 0.000 0.000 2.000", "Hf 3.186 1.840 4.513", "Hf 0.000 0.000 7.079", "Hf 3.186 1.840 9.572", "Hf 0.000 0.000 12.104", "Hf 3.186 1.840 14.590", "Hf 0.000 0.000 17.169", "Hf 3.186 1.840 19.613", "Au 6.372 3.679 21.758", "Au 9.558 5.518 23.946", "Au 12.744 7.358 26.046"]}, "with the buried layer": {"top_atoms_ang": ["Hf 3.186 1.840 14.645", "Hf 0.000 0.000 17.087", "Au 3.186 1.840 19.384", "Hf 6.372 3.679 21.581"]}}, "notes_on_the_results": {"doubts": ["The clean slab is magnetic in r²SCAN+rVV10 and RPBE, which may be an artefact, and the energies there include whatever of that magnetism the metal quenches."]}, "run_times": ["r²SCAN+rVV10 relaxation of a bulk metal in the DFT code, 2 runs (1 to 2 atoms): 8 to 16 s each on 8 vCPUs (AMD EPYC).", "r²SCAN+rVV10 relaxation of a clean slab (8 atoms): 300 s on 16 vCPUs (AMD EPYC).", "r²SCAN+rVV10 relaxation of whole layers, with the search for lower states, in the DFT code, 8 runs (9 to 11 atoms): 308 to 1,032 s each on 8 vCPUs (AMD EPYC).", "r²SCAN+rVV10 relaxation of whole layers from a shifted start, with no symmetry, in the DFT code, 4 runs (9 to 11 atoms): 196 to 319 s each on 8 vCPUs (AMD EPYC).", "PBEsol relaxation of a bulk metal in the DFT code, 2 runs (1 to 2 atoms): 7 to 10 s each on 8 vCPUs (AMD EPYC).", "PBEsol relaxation of a clean slab (8 atoms): 28 s on 16 vCPUs (AMD EPYC).", "PBEsol relaxation of whole layers, with the search for lower states, in the DFT code, 4 runs (9 to 11 atoms): 159 to 215 s each on 8 vCPUs (AMD EPYC).", "PBEsol relaxation of whole layers from a shifted start, with no symmetry, in the DFT code, 4 runs (9 to 11 atoms): 93 to 189 s each on 8 vCPUs (AMD EPYC, Intel Xeon).", "rev-vdW-DF2 relaxation of a bulk metal in the DFT code, 2 runs (1 to 2 atoms): 7 to 12 s each on 8 vCPUs (AMD EPYC).", "rev-vdW-DF2 relaxation of a clean slab (8 atoms): 25 s on 16 vCPUs (AMD EPYC).", "rev-vdW-DF2 relaxation of whole layers, with the search for lower states, in the DFT code, 4 runs (9 to 11 atoms): 172 to 324 s each on 8 vCPUs (AMD EPYC).", "rev-vdW-DF2 relaxation of whole layers from a shifted start, with no symmetry, in the DFT code, 4 runs (9 to 11 atoms): 107 to 143 s each on 8 vCPUs (AMD EPYC).", "RPBE relaxation of a bulk metal in the DFT code, 2 runs (1 to 2 atoms): 7 to 22 s each on 8 vCPUs (AMD EPYC).", "RPBE relaxation of a clean slab (8 atoms): 32 s on 16 vCPUs (AMD EPYC).", "RPBE relaxation of whole layers, with the search for lower states, in the DFT code, 4 runs (9 to 11 atoms): 172 to 344 s each on 8 vCPUs (AMD EPYC).", "RPBE relaxation of whole layers from a shifted start, with no symmetry, in the DFT code, 4 runs (9 to 11 atoms): 131 to 381 s each on 8 vCPUs (AMD EPYC).", "r²SCAN+rVV10 single point of a clean slab, with the search for lower states, in the DFT code (8 atoms): 186 s on 16 vCPUs (AMD EPYC).", "r²SCAN+rVV10 states of a free atom in the DFT code (1 atoms): 21 s on 8 vCPUs (AMD EPYC).", "PBEsol single point of a clean slab, with the search for lower states, in the DFT code (8 atoms): 90 s on 16 vCPUs (AMD EPYC).", "PBEsol states of a free atom in the DFT code (1 atoms): 10 s on 8 vCPUs (AMD EPYC).", "rev-vdW-DF2 single point of a clean slab, with the search for lower states, in the DFT code (8 atoms): 69 s on 16 vCPUs (AMD EPYC).", "rev-vdW-DF2 states of a free atom in the DFT code (1 atoms): 17 s on 8 vCPUs (AMD EPYC).", "RPBE single point of a clean slab, with the search for lower states, in the DFT code (8 atoms): 120 s on 16 vCPUs (AMD EPYC).", "RPBE states of a free atom in the DFT code (1 atoms): 9 s on 8 vCPUs (AMD EPYC)."]}